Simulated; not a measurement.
{"property": "local vibrational modes of a defect", "host": "zinc-blende GaAs", "formula": "GaAs", "defect": "C on a site of As paired with Si on a site of Ga", "symbol": "C_As–Si_Ga", "charge": "0", "space_group_of_the_host": "F-43m", "series": ["Local modes of C on a site of As paired with another defect, in zinc-blende GaAs", "Local modes of C_As–Si_Ga in zinc-blende GaAs, by charge", "Local modes of C_As–Si_Ga(0) across hosts"], "method": "Every value is calculated by DFT, and not measured, in the plane-wave PAW program VASP 6.6.1, and is in the meta-GGA r²SCAN unless it's under another method's name. The cell has 64 sites, on the lattice of r²SCAN in our DFT code, with a shifted 2×2×2 k-mesh, a cutoff of 500 eV and the PAW files As_GW, C_GW_new, Ga_d_GW and Si. Each run began with a rough one in PBEsol. The form and spin that it starts from were the lowest at this charge in HSE06, in a search of many sites, shapes and spins in our DFT code, on an earlier build, in which this charge is stable for some Fermi levels. That leaves out states whose carrier spreads into the host's bands. Such a search misses a lower form in about 4% of cases. r²SCAN relaxed that start, and moved each light atom (Si#2 and C#1) by ±0.02 Å along three axes. The other force constants began as the perfect supercell's in r²SCAN, with guessed springs for new bonds. Those that a local mode needs were then calculated, by further moves along it, until at least 95% of it lay along calculated moves. That analysis is by our own code. To compare methods, r²SCAN, the screened hybrid HSE06 and the GGAs PBEsol and RPBE were each set to relax the defect in a cell of 64 sites with one k-point, and to move it there along the highest of those modes, up to three (only the highest of a degenerate set), allowing for a small change in their shape. All keep that one lattice. Each method's own would change its values. There is no dispersion term, spin–orbit coupling, temperature or zero-point expansion of the lattice.", "lab_check": "For modes of heavier atoms, r²SCAN passed a check against 45 measured lines in semiconductors, with none in an oxide. It found no mode for one. Its harmonic values of the rest were 2.0% off on average and 9% at worst, and its changes between defects in one host were 8% off, with the right sign in 269 of the 270 that were over 3%. HSE06 was about 2% off, and PBEsol and RPBE 3 to 4% too low. Over both H and heavier atoms, 45 isotope shifts were 4.6% off. Most of the measured lines were read in abstracts, reviews and tables, and no mode in a gap of the host's bands was among them.", "known_error": "No larger cell was tried in this host. In silicon, a cell of this size with this k-mesh mostly gave wavenumbers up to 3% lower than one of 216 sites, and another structure for H beside Pt or Ag. Harder PAW files at 950 eV changed 115 defects' modes by 0.5% on average and 7% at most. Moving every atom changed three defects' by at most 0.2%. A mode near a band's edge can count as local in one cell and not in another, and one can be missed if it's weakly localised, above all in a gap, or if it lies mostly on a displaced neighbour. Under 1,000 cm⁻¹ HSE06's values, which come from its forces, are now and then rough. ", "definitions": "A local mode here lies outside the perfect crystal's phonon bands (over 1% above their top, or in a gap and 2.5% clear of them), and has at least 30% of its kinetic energy on the light atoms and their neighbours. The defect's other atoms may have modes of their own, which are given apart, and only where they were calculated and lie over 2% above the bands. The point group is that of the atoms within about 3 Å of the defect, to 0.05 Å. Modes that it makes degenerate are given as one, at their mean, since the cell's shape and its k-points can split them, and can lower the point group too. Wavenumbers are harmonic unless they're called anharmonic, and are for each element's commonest isotope. Whether a mode shows in infrared absorption or Raman scattering isn't calculated. A light atom's force constants and own wavenumbers are with every other atom held, along its three principal axes, and aren't lines of a spectrum. Its quartiles are those of the wavenumbers among which its kinetic energy along that axis is shared once all atoms move. Inside the host's bands these are rough, since they rest mostly on the perfect crystal's force constants, and are no sharp lines. A small v is a vacancy.", "structure_in_r²SCAN": {"shape": "One C lies on a 4-fold site of As, with 1 Si at 1.92 Å and 3 Ga at 2.11 Å. One Si lies 0.38 Å from a 4-fold site of Ga, with 1 C at 1.92 Å and 3 As at 2.46 Å. Those two atoms are 1.92 Å apart.", "point_group": "C3v", "atoms_Å": {"C#1": "0.000 0.000 0.000", "Si#2": "-1.106 1.106 1.106", "Ga#3": "-1.139 -1.256 -1.256", "Ga#4": "1.256 1.140 -1.256", "Ga#5": "1.256 -1.256 1.140", "As#6": "-2.636 2.635 -0.058", "As#7": "0.058 2.635 2.636", "As#8": "-2.636 -0.058 2.636"}, "largest_force_left_eV/Å": 0.003}, "electrons_in_r²SCAN": {"net_spin_μB": 0, "least_gap_within_one_spin_at_the_k_point_eV": 1.52, "energies_of_other_net_spins_above_it_unrelaxed_with_64_sites_and_one_k_point_eV": {"2 μB": 1.45}}, "top_of_the_host's_phonon_bands_in_r²SCAN": "285 cm⁻¹, from the force constants of a perfect cell of 216 sites. Those lack the long-range field of the longest longitudinal optical waves, which may lie higher, or in a gap. Without that field a gap among the optical bands can also close, and a mode in it then isn't listed.", "local_modes": [{"r²SCAN_wavenumber_cm⁻¹": 641, "degeneracy": 1, "lies": "125% above the host's phonon bands", "motion": "It's shared by C#1 and Si#2.", "shares_of_its_kinetic_energy": {"C#1": 0.82, "Si#2": 0.17}, "moves_for_a_longest_of_1": {"C#1": "0.58 -0.58 -0.58", "Si#2": "-0.17 0.17 0.17"}, "changes_of_bonds_with_those_moves": {"C#1–Si#2": 1.3, "Si#2–As#7": -0.14, "Si#2–As#6": -0.14, "Si#2–As#8": -0.14, "C#1–Ga#3": -0.39, "C#1–Ga#4": -0.39, "C#1–Ga#5": -0.39}, "direction_of_C#1's_move": "0° from a ⟨111⟩ direction", "isotopes_in_r²SCAN": [{"change": "³⁰Si in place of ²⁸Si at Si#2", "wavenumber_cm⁻¹": 637, "shift_cm⁻¹": -3.7}, {"change": "¹³C in place of ¹²C at C#1", "wavenumber_cm⁻¹": 621, "shift_cm⁻¹": -20.5}], "by_method_with_64_sites_and_one_k_point_cm⁻¹": {"r²SCAN": 651, "HSE06": 664, "PBEsol": 643, "RPBE": 656}, "methods'_range_as_%_of_their_mean": 3.1}, {"r²SCAN_wavenumber_cm⁻¹": 518, "degeneracy": 2, "split_in_this_cell_into_cm⁻¹": [519, 518], "lies": "82% above the host's phonon bands", "shares_of_its_kinetic_energy": {"C#1": 0.92, "Si#2": 0.04}, "isotopes_in_r²SCAN": [{"change": "³⁰Si in place of ²⁸Si at Si#2", "wavenumber_cm⁻¹": 518, "shift_cm⁻¹": -0.6}, {"change": "¹³C in place of ¹²C at C#1", "wavenumber_cm⁻¹": 500, "shift_cm⁻¹": -18.6}], "by_method_with_64_sites_and_one_k_point_cm⁻¹": {"r²SCAN": 528, "HSE06": 537, "PBEsol": 524, "RPBE": 528}, "methods'_range_as_%_of_their_mean": 2.5}, {"r²SCAN_wavenumber_cm⁻¹": 339, "degeneracy": 2, "split_in_this_cell_into_cm⁻¹": [339, 339], "lies": "19% above the host's phonon bands", "shares_of_its_kinetic_energy": {"Si#2": 0.79, "As#6": 0.04, "As#8": 0.04, "As#7": 0.04, "C#1": 0.03}, "isotopes_in_r²SCAN": [{"change": "³⁰Si in place of ²⁸Si at Si#2", "wavenumber_cm⁻¹": 330, "shift_cm⁻¹": -9.1}, {"change": "¹³C in place of ¹²C at C#1", "wavenumber_cm⁻¹": 338, "shift_cm⁻¹": -0.4}], "by_method_with_64_sites_and_one_k_point_cm⁻¹": {"r²SCAN": 341, "HSE06": 355, "PBEsol": 339, "RPBE": 349}, "methods'_range_as_%_of_their_mean": 4.4}, {"r²SCAN_wavenumber_cm⁻¹": 335, "degeneracy": 1, "lies": "18% above the host's phonon bands", "shares_of_its_kinetic_energy": {"Si#2": 0.61, "C#1": 0.12, "Ga#3": 0.04, "Ga#4": 0.04, "Ga#5": 0.04, "As#7": 0.04, "As#8": 0.04, "As#6": 0.03}, "moves_for_a_longest_of_1": {"C#1": "0.38 -0.38 -0.39", "Si#2": "0.55 -0.57 -0.61", "Ga#3": "0.04 0.12 0.12", "Ga#4": "-0.12 -0.04 0.12", "Ga#5": "-0.11 0.12 -0.04", "As#6": "-0.10 0.10 0.03", "As#7": "-0.02 0.10 0.11", "As#8": "-0.10 0.02 0.11"}, "changes_of_bonds_with_those_moves": {"C#1–Si#2": -0.34, "Si#2–As#7": 0.6, "Si#2–As#6": 0.52, "Si#2–As#8": 0.57, "C#1–Ga#3": -0.42, "C#1–Ga#4": -0.41, "C#1–Ga#5": -0.4}, "direction_of_Si#2's_move": "2° from a ⟨111⟩ direction", "isotopes_in_r²SCAN": [{"change": "³⁰Si in place of ²⁸Si at Si#2", "wavenumber_cm⁻¹": 328, "shift_cm⁻¹": -6.9}, {"change": "¹³C in place of ¹²C at C#1", "wavenumber_cm⁻¹": 334, "shift_cm⁻¹": -1.6}]}], "light_atoms_in_r²SCAN": [{"atom": "Si#2", "neighbours_Å": {"C#1": 1.915, "As#7": 2.457, "As#6": 2.457, "As#8": 2.457}, "principal_axes": [{"axis": "-0.58 0.58 0.58", "force_constant_eV/Å²": 15.1, "own_wavenumber_cm⁻¹": 384, "quartiles_cm⁻¹": [340, 340, 340]}, {"axis": "0.74 0.66 0.08", "force_constant_eV/Å²": 10.9, "own_wavenumber_cm⁻¹": 325, "quartiles_cm⁻¹": [340, 340, 340]}, {"axis": "0.33 -0.48 0.81", "force_constant_eV/Å²": 10.9, "own_wavenumber_cm⁻¹": 325, "quartiles_cm⁻¹": [340, 340, 340]}]}, {"atom": "C#1", "neighbours_Å": {"Si#2": 1.915, "Ga#3": 2.11, "Ga#4": 2.111, "Ga#5": 2.111}, "principal_axes": [{"axis": "-0.58 0.58 0.58", "force_constant_eV/Å²": 15.5, "own_wavenumber_cm⁻¹": 593, "quartiles_cm⁻¹": [640, 640, 640]}, {"axis": "0.78 0.61 0.17", "force_constant_eV/Å²": 11.1, "own_wavenumber_cm⁻¹": 501, "quartiles_cm⁻¹": [520, 520, 520]}, {"axis": "0.26 -0.55 0.80", "force_constant_eV/Å²": 11.1, "own_wavenumber_cm⁻¹": 501, "quartiles_cm⁻¹": [520, 520, 520]}]}], "bonds_by_method_with_64_sites_and_one_k_point_Å": {"C#1–Si#2": {"r²SCAN": 1.915, "HSE06": 1.913, "PBEsol": 1.919, "RPBE": 1.911}}, "host_crystal": {"primitive_cell_Å": ["2.8340 -2.8341 0.0000", "-2.8340 0.0000 -2.8340", "2.8340 2.8341 0.0000"], "supercell_matrices": {"64 sites": [[2, 4, 2], [2, 0, 2], [2, 0, -2]]}}, "run_times": ["r²SCAN relaxation, force constants and local modes, in VASP, in the small cell, on a 2×2×2 k-mesh (64 atoms): 4,760 s on 32 vCPUs (AMD EPYC).", "r²SCAN relaxation and displacements, in VASP, in the small cell (64 atoms): 1,566 s on 16 vCPUs (AMD EPYC).", "HSE06 relaxation and displacements, in VASP, in the small cell (64 atoms): 2,395 s on 32 vCPUs (AMD EPYC).", "PBEsol relaxation and displacements, in VASP, in the small cell (64 atoms): 490 s on 16 vCPUs (AMD EPYC).", "RPBE relaxation and displacements, in VASP, in the small cell (64 atoms): 560 s on 16 vCPUs (AMD EPYC).", "r²SCAN single point at another spin, in VASP, in the small cell (64 atoms): 139 s on 32 vCPUs (AMD EPYC)."]}